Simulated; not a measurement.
{"series": "Adsorption of ammonia and the primary amines, RNH2, on Si(111), with one H on each top Si atom", "what_changes": "the group R", "about": "These values are gathered from the members' own records, and the series may have further members that aren't given here. A pair of members is compared in the methods that have both. The methods disagree on it if two put it in opposite orders, each by more than any stated margin, and it's otherwise too close to tell if one is within that margin. Signs are counted likewise. A percentage is null where the mean size is within the margin. Agreement between methods doesn't show that they're right.", "quantities": [{"quantity": "adsorption energy, in eV", "methods_and_checks": ["Plane-wave PAW DFT, with one adsorbate in a periodic slab's cell. A learned potential proposed the poses, r²SCAN+rVV10 relaxed the best, and the other functionals took its lowest structure, which they relaxed again on metals and left as it was elsewhere, so another form may be lower in them. Each value is for the lowest structure found in which the adsorbate stays whole, counted from the clean slab and the free adsorbate, and is negative for binding. A member that reacted in every start, or in effect in its lowest structure, is missing. Reactions weren't searched for and no barrier was calculated, so a member with no remark on a lower product may be only metastable too. Members can also differ in their cell, as each one's coverage shows, and unlike surfaces in their slab's thickness and in how fully they're ended."], "members": [{"member": "NH3", "note": "0.9 per nm²; no bond to the surface; its class is unchecked against measurements", "r²SCAN+rVV10": -0.13, "rev-vdW-DF2": -0.12, "RPBE-D3": -0.1, "HSE06-D3": -0.13, "ωB97M-V": -0.17}, {"member": "MeNH2", "note": "0.9 per nm²; no bond to the surface; its class is unchecked against measurements", "r²SCAN+rVV10": -0.22, "rev-vdW-DF2": -0.21, "RPBE-D3": -0.19, "HSE06-D3": -0.24, "ωB97M-V": -0.27}, {"member": "EtNH2", "note": "0.9 per nm²; no bond to the surface; its class is unchecked against measurements", "r²SCAN+rVV10": -0.23, "rev-vdW-DF2": -0.22, "RPBE-D3": -0.23, "HSE06-D3": -0.28, "ωB97M-V": -0.27}, {"member": "tBuNH2", "note": "0.9 per nm²; no bond to the surface; its class is unchecked against measurements", "r²SCAN+rVV10": -0.25, "rev-vdW-DF2": -0.26, "RPBE-D3": -0.24, "HSE06-D3": -0.31, "ωB97M-V": -0.31}, {"member": "aniline", "note": "0.9 per nm²; no bond to the surface; its class is unchecked against measurements", "r²SCAN+rVV10": -0.4, "rev-vdW-DF2": -0.41, "RPBE-D3": -0.41, "HSE06-D3": -0.52, "ωB97M-V": -0.48}], "agreement": {"margin": 0.05, "all methods": {"on_each_member's_sign": {"agree": 5, "disagree": 0}, "on_each_pair's_order": {"agree": 7, "disagree": 0, "too_close_to_tell": 3}}, "rev-vdW-DF2 against r²SCAN+rVV10": {"on_each_member's_sign": {"agree": 5, "disagree": 0}, "on_each_pair's_order": {"agree": 7, "disagree": 0, "too_close_to_tell": 3}, "mean_difference": 0.002, "mean_absolute_difference_as_percent_of_the_mean_size": 4.1, "mean_absolute_difference_in_changes_between_members_as_percent_of_their_mean_size": 10.5}, "RPBE-D3 against r²SCAN+rVV10": {"on_each_member's_sign": {"agree": 5, "disagree": 0}, "on_each_pair's_order": {"agree": 7, "disagree": 0, "too_close_to_tell": 3}, "mean_difference": 0.012, "mean_absolute_difference_as_percent_of_the_mean_size": 6.5, "mean_absolute_difference_in_changes_between_members_as_percent_of_their_mean_size": 19.3}, "HSE06-D3 against r²SCAN+rVV10": {"on_each_member's_sign": {"agree": 5, "disagree": 0}, "on_each_pair's_order": {"agree": 7, "disagree": 0, "too_close_to_tell": 3}, "mean_difference": -0.05, "mean_absolute_difference_as_percent_of_the_mean_size": 20.3, "mean_absolute_difference_in_changes_between_members_as_percent_of_their_mean_size": 49.1}, "ωB97M-V against r²SCAN+rVV10": {"on_each_member's_sign": {"agree": 5, "disagree": 0}, "on_each_pair's_order": {"agree": 7, "disagree": 0, "too_close_to_tell": 3}, "mean_difference": -0.054, "mean_absolute_difference_as_percent_of_the_mean_size": 22.0, "mean_absolute_difference_in_changes_between_members_as_percent_of_their_mean_size": 17.5}}}]}